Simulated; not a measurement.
{"series": "Single impacts of F on fluorinated monoclinic HfO₂(-111), with 18.3 F per nm², along the normal, aimed at a point 0.1 Å from the highest Hf atom", "what_changes": "the impact's energy", "about": "These values are gathered from the members' own records, and the series may have further members that aren't given here. A pair of members is compared in the methods that have both. The methods disagree on it if two put it in opposite orders, each by more than any stated margin, and it's otherwise too close to tell if one is within that margin. Signs are counted likewise. A percentage is null where the mean size is within the margin. Agreement between methods doesn't show that they're right.", "quantities": [{"quantity": "the share of its energy that the projectile takes away, in %", "methods_and_checks": ["Each value is from one trajectory of a neutral atom into a slab at rest, by Born–Oppenheimer dynamics in VASP in the functional that is named. It hasn't been checked against measurements. The periodic cells are small, which can change what leaves and the damage. Such cells were tested against much larger ones with Ar, on a learned potential. Where either cell lost an atom off its top, both lost as many in about 70%. The counts of broken bonds differed by 28% of their mean. Bonds are judged by distance."], "members": [{"member": "5 eV", "note": "In r²SCAN: The F stays, and once relaxed lies 1.3 Å above the host's top, bonded to 1 Hf (2.01 Å). Nothing leaves within 235 fs. Once relaxed, the slab's remaining atoms are within 0.5 Å of their places, and no bond between them is broken or new. Its own record lists a doubt.", "r²SCAN": 0.0}, {"member": "25 eV", "note": "In r²SCAN: The F stays, and once relaxed lies 1.5 Å above the host's top, bonded to 1 Hf (1.91 Å). Knocked off the top: F. Once relaxed, atoms of the slab that have moved by over 1 Å: 1 F (it began 1.8 Å above the host's top). The furthest move is 1.75 Å. Bonds between its remaining atoms that are broken: 1 Hf–F. New ones: 1 Hf–F (2.10 Å).", "r²SCAN": 0.0}]}, {"quantity": "the projectile's greatest depth beneath the host's highest atom, in Å", "methods_and_checks": ["Each value is from one trajectory of a neutral atom into a slab at rest, by Born–Oppenheimer dynamics in VASP in the functional that is named. It hasn't been checked against measurements."], "members": [{"member": "5 eV", "note": "Its own record lists a doubt.", "r²SCAN": -1.01}, {"member": "25 eV", "r²SCAN": -1.07}]}, {"quantity": "the greatest kinetic energy of any of the slab's atoms, in eV", "methods_and_checks": ["Each value is from one trajectory of a neutral atom into a slab at rest, by Born–Oppenheimer dynamics in VASP in the functional that is named. It hasn't been checked against measurements."], "members": [{"member": "5 eV", "note": "Its own record lists a doubt.", "r²SCAN": 3.02}, {"member": "25 eV", "r²SCAN": 14.22}]}, {"quantity": "the potential energy at the step with the greatest force on the projectile, in eV", "methods_and_checks": ["Single points in VASP on structures from one r²SCAN trajectory for each member, counted from the slab at rest and the projectile far away. All the methods share those structures, and what an impact leaves is partly chance, so their agreement doesn't make a jump between members a trend. No such energy has been checked against a measurement."], "members": [{"member": "5 eV", "note": "Its own record lists a doubt.", "r²SCAN": 2.34, "r²SCAN+rVV10": 2.28, "PBEsol": 1.85, "RPBE": 2.46}, {"member": "25 eV", "r²SCAN": 10.65, "r²SCAN+rVV10": 10.56, "PBEsol": 9.72, "RPBE": 10.88}], "agreement": {"margin": 0.2, "all methods": {"on_each_member's_sign": {"agree": 2, "disagree": 0}, "on_each_pair's_order": {"agree": 1, "disagree": 0}}, "r²SCAN+rVV10 against r²SCAN": {"on_each_member's_sign": {"agree": 2, "disagree": 0}, "on_each_pair's_order": {"agree": 1, "disagree": 0}, "mean_difference": -0.075, "mean_absolute_difference_as_percent_of_the_mean_size": 1.2, "mean_absolute_difference_in_changes_between_members_as_percent_of_their_mean_size": 0.4}, "PBEsol against r²SCAN": {"on_each_member's_sign": {"agree": 2, "disagree": 0}, "on_each_pair's_order": {"agree": 1, "disagree": 0}, "mean_difference": -0.71, "mean_absolute_difference_as_percent_of_the_mean_size": 10.9, "mean_absolute_difference_in_changes_between_members_as_percent_of_their_mean_size": 5.3}, "RPBE against r²SCAN": {"on_each_member's_sign": {"agree": 2, "disagree": 0}, "on_each_pair's_order": {"agree": 1, "disagree": 0}, "mean_difference": 0.175, "mean_absolute_difference_as_percent_of_the_mean_size": 2.7, "mean_absolute_difference_in_changes_between_members_as_percent_of_their_mean_size": 1.3}}}, {"quantity": "the lasting energy of the relaxed slab and of all that left it, in eV", "methods_and_checks": ["Single points in VASP on structures from one r²SCAN trajectory for each member, counted from the slab at rest and the projectile far away. All the methods share those structures, and what an impact leaves is partly chance, so their agreement doesn't make a jump between members a trend. No such energy has been checked against a measurement. The periodic cells are small, which can change what leaves and the damage. Such cells were tested against much larger ones with Ar, on a learned potential. Where either cell lost an atom off its top, both lost as many in about 70%. The counts of broken bonds differed by 28% of their mean. Bonds are judged by distance."], "members": [{"member": "5 eV", "note": "Its own record lists a doubt.", "r²SCAN": -0.92, "r²SCAN+rVV10": -1.04, "PBEsol": -1.3, "RPBE": -0.62}, {"member": "25 eV", "r²SCAN": 1.82, "r²SCAN+rVV10": 1.88, "PBEsol": 1.69, "RPBE": 1.56}], "agreement": {"margin": 0.3, "all methods": {"on_each_member's_sign": {"agree": 2, "disagree": 0}, "on_each_pair's_order": {"agree": 1, "disagree": 0}}, "r²SCAN+rVV10 against r²SCAN": {"on_each_member's_sign": {"agree": 2, "disagree": 0}, "on_each_pair's_order": {"agree": 1, "disagree": 0}, "mean_difference": -0.03, "mean_absolute_difference_as_percent_of_the_mean_size": 6.6, "mean_absolute_difference_in_changes_between_members_as_percent_of_their_mean_size": 6.6}, "PBEsol against r²SCAN": {"on_each_member's_sign": {"agree": 2, "disagree": 0}, "on_each_pair's_order": {"agree": 1, "disagree": 0}, "mean_difference": -0.255, "mean_absolute_difference_as_percent_of_the_mean_size": 18.6, "mean_absolute_difference_in_changes_between_members_as_percent_of_their_mean_size": 9.1}, "RPBE against r²SCAN": {"on_each_member's_sign": {"agree": 2, "disagree": 0}, "on_each_pair's_order": {"agree": 1, "disagree": 0}, "mean_difference": 0.02, "mean_absolute_difference_as_percent_of_the_mean_size": 20.4, "mean_absolute_difference_in_changes_between_members_as_percent_of_their_mean_size": 20.4}}}]}